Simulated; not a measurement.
{"film": "amorphous In–Zn oxide (In:Zn = 1:1)", "defect": "a doubly ionised oxygen vacancy", "series": "Oxygen vacancies in whole cells of amorphous In–Ga–Zn oxides, from film to film", "method": "Plane-wave PAW DFT in our DFT code, at the one k-point (¼, ¼, ¼) and at the film's own fixed lattice. r²SCAN found the structures, with the middle of a smooth cutoff at 330 eV in the searches and then at 540 eV. HSE06, DD-PBE0 and HISS are single points at those structures, at 510 eV. DD-PBE0 has 1/ε∞ = 0.248 of exact exchange, by the film's calculated ε∞, and HISS is a double range-separated hybrid. An even number of electrons was relaxed without spin, and then tested for a lower magnetic state in r²SCAN, but not in the hybrids. \"HSE06, relaxed\" has each structure converged again in HSE06. The search alone was at the k-point (½, ½, ½). A site is named by the metals about its O in the perfect film. A vacancy's site is the O's place that is left over when all O are matched to those by the least movement. The vacancy was relaxed at every O, and again with each near O halfway into it. Further starts came from a learned potential, which relaxed nine hard shakes at every O, and annealed the 16 lowest sites for 16 ps at up to 900 K. The neutral vacancy was relaxed at every O and about the lowest ionised forms, with metals drawn together, but had no anneal of its own, which may raise the level. A neutral form counts only if it keeps its electrons, though one that gives them to the conduction band may lie lower. A minimum or a hop wasn't kept if its atoms that move over 0.5 Å (16 or more, for a neutral form) form a chain across the cell, and so join their own images. A glass can relax for good when it's disturbed. So at low or limiting minima the defect was undone and the film relaxed, and any gain of over 0.05 eV was added back there, and at each minimum that is nearer to that film than to the first. That test can miss a gain, so a low site may still owe some of its depth to one. It can also find a gain that a form hadn't taken, which puts that form too high. A vacancy's O was put back in its own place and in other holes, 24 of them for the lowest sites. Hops between those minima were then tried in rounds, the likeliest to carry the flow first, by nudged elastic bands, and each saddle was converged and relaxed down both sides. It gets the lesser of their gains, and lies no lower than either. A converged elastic band also joins its own ends, at its top, and a low one that failed to was run longer, with twice the images. A band can step over a narrow saddle or a gain, or pass through a minimum or a hop that spans the cell, and so may join its ends too low. A minimum's chain across the cell was counted from the first film. But once the search had ended, up to two refused minima of charge +2 were tested further, if they lay over 0.05 eV under the lowest and had no chain as counted from a film that had relaxed for good. Each was kept if it stayed that low after more tests for a gain, and also after allowing for its change against plain vacancies in a cell four times as large. A gain that those tests found was also added back at any kept minimum that is nearer to its film than to every earlier one. The long-range barrier is the top of the lowest way that was found from a site to its own periodic image, over the cell's lowest site, without the zero-point energy. The diffusivity D is that of one defect in equilibrium on the whole periodic network, as the mean of three axes. The search aims at the lowest way in any direction, so D is often that of one channel, which repeats from cell to cell. Rates are from harmonic transition-state theory with quantum modes and no thermal expansion, times Skodje and Truhlar's tunnelling factor for a parabolic barrier. A prefactor is one saddle's rate divided by exp(−barrier/kT), so it includes the zero-point energy, which the barrier leaves out. Every method's rate has r²SCAN's prefactor, in which any other mode within 15 cm⁻¹ of zero counts as 15. The modes are the whole cell's, at the search's settings. A site's share of the time includes its vibrations' free energy, and a rate from the lowest site counts only for that site's share. Only the sites and saddles that matter most were converged at 540 eV, and have their own hybrids and modes. The rest keep the search's energies, moved as those moved on average, though a hybrid can reorder them by a few tenths of an eV. A linear fit of ours, of the hybrids' energies to interatomic distances, then picked any further minima of charge +2 that a hybrid might put under the lowest, and up to three of those were converged too. One was passed over if it lay in another relaxed film, or if its own or a neighbour's undoing showed a gain in r²SCAN, or by that fit one of over half its depth in a hybrid. No value is the fit's. It also picked saddles to converge, where their assumed heights made a hybrid's way across seem too low or too high. A step's free energy is never taken as lower than that of either end. Where unconverged minima more than halved D in that way, the weightiest were converged too. A missed hop would make D too low, and a missed deeper site too high. A real film also has rarer and deeper sites than one cell, and other defects that trap, so fewer defects should move more slowly there. A formation energy has the Fermi level at the same method's conduction edge, with the atoms at rest, counts O from ½O₂ and H from ½H₂, and has Kumagai and Oba's correction for a charge's images, as the mean over the cell's converged structures at that charge. The level is the Fermi level at which the lowest forms that were found at the two charges tie, wherever they lie in the cell. It's counted from that edge, so one in the gap is negative. D is the vacancy's, as the net flow of O that it carries, and not a tracer's. D at the edge is for the Fermi level at the conduction edge, if the ionised vacancy freely becomes the cell's lowest neutral one, which is assumed not to move. That one's hops would raise it, and a lower neutral form would lower it. It leaves out the charge +1, and the change in vibrations between those two. In, Ga and Zn count as bonded to O within 2.65, 2.35 and 2.5 Å, and to H within 2.45, 2.2 and 2.25. A bond to O is broken or made if it passes that by 0.15 Å on both sides.", "film's_making": "The film is modelled by 7 cubic, periodic and stoichiometric cells of 162 atoms, with no surface and no hydrogen of their own. A learned potential cooled each from a melt, at 10 K/ps from 1,900 to 700 K, at no pressure. 5 more of this film's cells were dropped for beginning to crystallise. r²SCAN relaxed the cells to zero pressure, though a cube keeps a shear stress of about 1 GPa, and aged them: it put a vacancy (neutral, and +2) or a proton at each O, or a hydride beside each metal atom, relaxed, undid that and relaxed again, and kept any form that was over 0.04 eV lower with no O–O or metal–metal bond. A wider search can still find lower ones. A sputtered or ALD film isn't made so, and its structure may differ.", "known_errors": "An ionised vacancy's change fills much of so small a cell, so one cell's figures are rough. In six cells of different compositions, r²SCAN's search went on with more starts at every O, about 65% more hops and a longer anneal at 1,000 K. That found a lower way across in three, by 0.10 to 0.32 eV, and moved the barrier by 0.13 eV (root mean square; 9%) and D at 300 °C by 0.9 of a decade. In 12 cells the lowest site and the two weightiest saddles were converged again in a cell eight times as large, in r²SCAN at the lower cutoff and with no new search. The heights of 19 saddles moved by 0.27 eV (root mean square; 19% of the mean barrier), and by up to 0.8, while 5 didn't converge. None of those cells was of lowered density. A minimum that is nearer to several relaxed films than to the first takes the greatest of their gains, which may be too much. At the search's own sites every method takes r²SCAN's gain, which the lowest has in about a third of the cells. Some of a site's depth in a hybrid may be a gain of the film's that r²SCAN lacks. The remaining tests were of single hops in such films. At the full cutoff and with opposite finite differences, 12 hops' r²SCAN prefactors moved by 0.08 of a decade (root mean square; 20%), but the harmonic approximation itself wasn't tested. At the same structures, 31 r²SCAN barriers differed in VASP by 0.05 eV (root mean square; 6%). Against the RPA at the same structures, 36 barriers of defects with H were on average 12% lower in r²SCAN, and 7 to 8% in HSE06 and DD-PBE0, while HISS's scattered by 12%. For 24 of bare vacancies, the root mean square difference was 5% in HSE06 and DD-PBE0, 10% in r²SCAN and 14% in HISS.", "lab_check": "We found no measured barrier or rate that is known to be this defect's, so these values are unchecked. Models of films' anneals and transistors' drift that were built on like calculations have missed their tests against measurements.", "cell": {"name": "cell 5", "atoms": "In36 Zn36 O90", "side_Å": 12.79, "film's_density_g/cm³": 6.32, "defects_per_cm³": "5e+20"}, "search": "655 relaxations and 720 tried hops gave 514 minima and 316 saddles that were kept. Of those, 7 sites and 12 tops were converged at 540 eV and kept, which in r²SCAN at 300 °C have 91% of the defect's time and 77% of the resistance. The main ones are given.", "lowest_sites": [{"site": "O 117 (In3)", "film's_change": {"furthest_move": "In by 1.57 Å", "move_over_0.5_Å": "5 In, 16 O and 4 Zn", "bonds_broken": "11 In–O and 5 Zn–O", "bonds_made": "11 In–O and 3 Zn–O"}, "over_the_lowest_eV": {"r²SCAN": 0.0, "HSE06": 0.0, "DD-PBE0": 0.0, "HISS": 0.0, "HSE06, relaxed": 0.0}, "share_of_the_defect's_time_in_r²SCAN": {"100 °C": "8%", "400 °C": "5%"}, "notes": ["Here or in a minimum beside it the film itself has relaxed for good, for which 0.82 eV, from the search, was added to every method's energy."]}, {"site": "O 117 (In3)", "film's_change": {"furthest_move": "O by 1.19 Å", "move_over_0.5_Å": "10 O, 3 In and 1 Zn", "bonds_broken": "5 In–O and 3 Zn–O", "bonds_made": "7 In–O and 2 Zn–O"}, "over_the_lowest_eV": {"r²SCAN": 0.01, "HSE06": 0.09, "DD-PBE0": 0.09, "HISS": 0.15, "HSE06, relaxed": 0.08}, "share_of_the_defect's_time_in_r²SCAN": {"100 °C": "11%", "400 °C": "8%"}}, {"site": "O 117 (In3)", "film's_change": {"furthest_move": "O by 1.17 Å", "move_over_0.5_Å": "10 O and 2 In", "bonds_broken": "6 In–O and 2 Zn–O", "bonds_made": "7 In–O and 1 Zn–O"}, "over_the_lowest_eV": {"r²SCAN": 0.04, "HSE06": 0.12, "DD-PBE0": 0.12, "HISS": 0.2, "HSE06, relaxed": 0.11}, "share_of_the_defect's_time_in_r²SCAN": {"100 °C": "54%", "400 °C": "56%"}}], "lowest_way_across_in_r²SCAN": {"steps": 10, "sites": "O 128 (In2Zn), O 83 (In4), O 113 (In2Zn), O 116 (InZn3), O 111 (In3Zn), O 117 (In3), O 128 (In2Zn)"}, "limiting_steps": [{"step": "O moves into the vacancy", "top": "a shallow minimum, from which the path falls with no saddle", "sites": ["In3", "In2Zn"], "O_moves_Å": 2.49, "film's_change": {"furthest_move": "O by 2.49 Å", "move_over_0.5_Å": "9 O, 2 In and 1 Zn", "bonds_broken": "10 In–O and 1 Zn–O", "bonds_made": "8 In–O and 2 Zn–O"}, "moving_O's_metals": "Zn at 2.02 Å (4 O), In at 2.16 Å (5 O), In at 2.21 Å (5 O), In at 2.27 Å (6 O)", "atoms_within_3.5_Å_of_the_moving_O_xyz": "O 0.00 0.00 0.00; Zn 0.20 1.77 0.94; In 0.62 -1.44 1.48; In -2.09 -0.62 -0.36; In 1.14 -0.77 -1.81; O -1.44 -1.80 1.42; O 0.98 2.48 -0.77; O -0.48 0.18 -2.75; O 1.82 -2.17 -0.07; O 0.98 0.00 2.95; O -2.80 1.49 -0.23; Zn -0.11 2.02 -2.52; Zn 2.82 1.80 -0.51; O 3.11 0.05 -1.41", "over_the_lowest_site_eV": {"r²SCAN": 1.1, "HSE06": 1.26, "DD-PBE0": 1.26, "HISS": 1.52, "HSE06, relaxed": 1.16}, "share_of_the_network's_resistance_in_r²SCAN": {"100 °C": "73%", "400 °C": "55%"}, "sets_the_barrier_in": ["r²SCAN", "HSE06, relaxed"]}, {"step": "O moves into the vacancy", "top": "a saddle", "sites": ["InZn3", "In2Zn"], "O_moves_Å": 1.81, "film's_change": {"furthest_move": "O by 1.81 Å", "move_over_0.5_Å": "1 O and 2 Zn", "bonds_broken": "2 Zn–O", "bonds_made": "2 Zn–O"}, "moving_O's_metals": "In at 2.01 Å (5 O), In at 2.14 Å (5 O)", "atoms_within_3.5_Å_of_the_moving_O_xyz": "O 0.00 0.00 0.00; In 0.50 1.91 0.39; In -1.98 0.26 -0.79; O -1.94 -1.81 -0.46; Zn -1.25 -2.16 1.36; O -1.52 2.43 -0.40; Zn -0.67 -2.38 -1.79; O 2.83 -1.32 1.09; O 2.38 1.74 1.50; O 2.26 -0.07 -2.50; Zn 0.44 0.09 -3.34; In 2.08 -0.01 2.71", "imaginary_wavenumber_cm⁻¹": 80, "over_the_lowest_site_eV": {"r²SCAN": 1.17, "HSE06": 1.29, "DD-PBE0": 1.3, "HISS": 1.46, "HSE06, relaxed": 1.28}, "prefactor_from_r²SCAN's_lowest_site_THz": {"100 °C": 5.3, "200 °C": 5.1, "300 °C": 5.0, "400 °C": 5.0}, "share_of_the_network's_resistance_in_r²SCAN": {"100 °C": "5%", "400 °C": "8%"}}, {"step": "O moves into the vacancy", "top": "a saddle", "sites": ["In3Zn", "In4"], "O_moves_Å": 2.06, "film's_change": {"furthest_move": "O by 2.06 Å", "move_over_0.5_Å": "9 O and 1 Zn", "bonds_broken": "3 In–O and 5 Zn–O", "bonds_made": "4 In–O and 4 Zn–O"}, "moving_O's_metals": "Zn at 1.91 Å (4 O), In at 2.04 Å (5 O), In at 2.19 Å (6 O)", "atoms_within_3.5_Å_of_the_moving_O_xyz": "O 0.00 0.00 0.00; Zn 1.84 0.43 0.27; In -1.50 0.68 1.21; In -0.02 -0.96 -1.97; O 2.27 -0.98 -1.17; O -2.25 1.45 -0.80; O -0.12 -2.73 -0.60; O -2.56 -1.13 0.59; O 0.52 0.98 -2.77; In -1.09 -2.45 1.38; In -0.77 2.26 -1.89; O 0.74 2.66 1.56; O 2.28 0.05 2.21; O -1.22 -0.60 2.91; O 2.47 2.08 -0.76; In 2.00 -2.83 -0.16", "imaginary_wavenumber_cm⁻¹": 78, "over_the_lowest_site_eV": {"r²SCAN": 1.19, "HSE06": 1.22, "DD-PBE0": 1.22, "HISS": 1.25, "HSE06, relaxed": 1.21}, "prefactor_from_r²SCAN's_lowest_site_THz": {"100 °C": 2.4, "200 °C": 2.6, "300 °C": 2.7, "400 °C": 2.8}, "share_of_the_network's_resistance_in_r²SCAN": {"100 °C": "1%", "400 °C": "4%"}}, {"step": "O moves into the vacancy", "top": "a saddle", "sites": ["In4", "In4"], "O_moves_Å": 1.92, "film's_change": {"furthest_move": "O by 1.92 Å", "move_over_0.5_Å": "2 O and 1 In", "bonds_broken": "1 In–O and 2 Zn–O", "bonds_made": "1 In–O"}, "moving_O's_metals": "In at 2.04 Å (4 O), In at 2.07 Å (6 O)", "atoms_within_3.5_Å_of_the_moving_O_xyz": "O 0.00 0.00 0.00; In -1.38 0.17 -1.49; In 0.45 1.67 1.14; In 1.93 -1.79 0.51; O 2.60 0.21 1.05; O 1.49 -1.93 -1.53; O -1.59 2.41 0.76; O -1.95 -1.81 -1.69; In 1.68 -0.17 -2.67; In -0.77 -2.15 2.40; O 0.16 -3.25 0.69; O -0.34 0.05 -3.32; O 1.85 2.76 -0.40; O 1.34 -1.75 2.52; O 0.80 1.16 3.19", "imaginary_wavenumber_cm⁻¹": 59, "over_the_lowest_site_eV": {"r²SCAN": 1.12, "HSE06": 1.18, "DD-PBE0": 1.18, "HISS": 1.34, "HSE06, relaxed": 1.12}, "prefactor_from_r²SCAN's_lowest_site_THz": {"100 °C": 11.0, "200 °C": 11.0, "300 °C": 11.0, "400 °C": 11.0}, "share_of_the_network's_resistance_in_r²SCAN": {"100 °C": "0%", "400 °C": "0%"}, "sets_the_barrier_in": ["HISS"]}, {"step": "O moves into the vacancy", "top": "a saddle", "sites": ["In2Zn", "In4"], "O_moves_Å": 2.08, "film's_change": {"furthest_move": "O by 2.08 Å", "move_over_0.5_Å": "3 O, 1 Zn and 1 In", "bonds_broken": "3 In–O and 4 Zn–O", "bonds_made": "1 In–O"}, "moving_O's_metals": "In at 2.03 Å (5 O), In at 2.10 Å (6 O)", "atoms_within_3.5_Å_of_the_moving_O_xyz": "O 0.00 0.00 0.00; In 1.88 -0.73 -0.23; In -1.35 -0.59 1.50; In 0.19 1.31 -2.44; O -0.26 2.72 -0.70; O -2.60 1.02 0.38; O 2.15 1.13 -1.46; In -1.28 2.51 1.10; O -1.68 -2.51 0.70; Zn 1.68 2.61 -0.12; O 1.73 -2.53 0.89; Zn -1.43 -2.71 -1.28; O -1.35 1.28 2.80; O -0.13 -1.16 3.18", "imaginary_wavenumber_cm⁻¹": 71, "over_the_lowest_site_eV": {"r²SCAN": 1.14, "HSE06": 1.2, "DD-PBE0": 1.2, "HISS": 1.2, "HSE06, relaxed": 1.17}, "prefactor_from_r²SCAN's_lowest_site_THz": {"100 °C": 3.3, "200 °C": 3.6, "300 °C": 3.8, "400 °C": 3.9}, "share_of_the_network's_resistance_in_r²SCAN": {"100 °C": "0%", "400 °C": "0%"}, "sets_the_barrier_in": ["HSE06", "DD-PBE0"]}], "long-range_barrier_eV": {"r²SCAN": 1.1, "HSE06": 1.2, "DD-PBE0": 1.2, "HISS": 1.34, "HSE06, relaxed": 1.16}, "its_range_across_methods": {"eV": 0.24, "percent_of_their_mean": 20}, "that_barrier_plus_the_lowest_site's_formation_energy_eV": {"r²SCAN": 2.67, "HSE06": 2.76, "DD-PBE0": 3.37, "HISS": 3.84, "HSE06, relaxed": 2.83}, "plainly_relaxed_vacancies_over_the_lowest_site_in_r²SCAN_eV": {"least": 0.26, "median": 1.26}, "level_(+2/0)_between_the_lowest_forms,_from_the_conduction_edge_eV": {"r²SCAN": 0.58, "HSE06": 0.48, "DD-PBE0": 0.18, "HISS": 0.19, "HSE06, relaxed": 0.41}, "diffusivity": {"100 °C": {"log10_of_D_in_cm²/s": {"r²SCAN": -17.3, "HSE06": -18.1, "DD-PBE0": -18.1, "HISS": -19.6, "HSE06, relaxed": -17.4}, "range_in_decades": 2.3, "log10_of_D_at_the_edge": "the same"}, "200 °C": {"log10_of_D_in_cm²/s": {"r²SCAN": -14.2, "HSE06": -14.8, "DD-PBE0": -14.8, "HISS": -15.9, "HSE06, relaxed": -14.2}, "range_in_decades": 1.7, "log10_of_D_at_the_edge": "the same"}, "300 °C": {"log10_of_D_in_cm²/s": {"r²SCAN": -12.2, "HSE06": -12.6, "DD-PBE0": -12.6, "HISS": -13.5, "HSE06, relaxed": -12.2}, "range_in_decades": 1.3, "log10_of_D_at_the_edge": "the same"}, "400 °C": {"log10_of_D_in_cm²/s": {"r²SCAN": -10.8, "HSE06": -11.1, "DD-PBE0": -11.1, "HISS": -11.8, "HSE06, relaxed": -10.8}, "range_in_decades": 1.0, "log10_of_D_at_the_edge": "the same"}}, "Arrhenius_fit_of_D": {"activation_energy_eV": {"r²SCAN": 1.08, "HSE06": 1.17, "DD-PBE0": 1.17, "HISS": 1.3, "HSE06, relaxed": 1.1}, "log10_of_D0_in_cm²/s": {"r²SCAN": -2.7, "HSE06": -2.4, "DD-PBE0": -2.4, "HISS": -2.1, "HSE06, relaxed": -2.6}}, "notes": ["The defect was undone at 49 minima of charge +2, and gains of up to 0.82 eV were added back at 38 of all 514. Without that, r²SCAN's barrier in the search would be 1.90 eV and not 1.08."], "run_times": ["rough r²SCAN relaxations of a search, in our DFT code, 169 runs (162 atoms): 58 to 1,353 s each on 4 vCPUs (AMD EPYC, Intel Xeon).", "rough r²SCAN searches for saddles, from guesses or nudged elastic bands, with their descents, in our DFT code, 420 runs (161 atoms): 89 to 5,114 s each on 4 vCPUs (AMD EPYC, Intel Xeon).", "rough r²SCAN nudged elastic bands with twice the images, and their saddles and descents, in our DFT code, 2 runs (161 atoms): 766 to 775 s each on 8 vCPUs (Intel Xeon).", "r²SCAN relaxation and single point, in our DFT code, 8 runs (161 atoms): 340 to 779 s each on 8 vCPUs (Intel Xeon).", "single points in HSE06, DD-PBE0, HISS, with the search for lower states, in our DFT code, 19 runs (161 atoms): 38 to 59 s each on one H100.", "HSE06 relaxation and single point, in our DFT code, 8 runs (161 atoms): 22 to 34 s each on one H100.", "the whole cell's rough r²SCAN force constants, by finite differences, in our DFT code, 18 runs (161 atoms): 118 to 174 s each on one H100.", "r²SCAN saddle search and single point, in our DFT code, 11 runs (161 atoms): 178 to 853 s each on 8 vCPUs (AMD EPYC, Intel Xeon).", "HSE06 saddle search and single point, in our DFT code, 11 runs (161 atoms): 27 to 45 s each on one H100.", "the molecule O₂ in each method, in our DFT code (2 atoms): 44 s on one H200."]}